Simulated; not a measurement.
{"material": "Pnma Sr₂Si(100) on I-42d SiO₂(001)", "family": "junctions of semiconductors and insulators", "design": {"substrate": "SiO2 I-42d", "film": "Sr2Si", "fit": 1}, "method": "One abrupt interface between two stoichiometric slabs in vacuum, at 0 K, with the film strained to the substrate. Indices are on the axes of each space group's standard setting. Each crystal was relaxed beforehand in r²SCAN+rVV10 in VASP. The learned potential PET-MAD ranked its faces and endings, and with D3 chose the arrangement, and but for magnetic metals and some other magnets set the film's thinning and inner displacements and each slab's far face, which DFT holds as they are. r²SCAN+rVV10 in our DFT code (PAW, 480 eV, dipole correction) relaxed up to 6 Å on each side of the interface, and the same atoms of each slab alone, for up to three pairs of endings. The values are those of the pair with the highest work of separation less the cost of its two cuts, which is the potential's less what the bare slabs gain in DFT. That pair's bare substrate is then looked up in a table, made once beforehand, of the slabs that this library's calculations relaxed for the same cut of that face. The lowest in the same cell and on the same k-mesh is taken, unless one on another mesh, or in a smaller cell that tiles this one, is clearly lower. Any with more paired anions is passed over. The table's slab is run as it stands, in this cell and on this k-mesh, and here it's 0.73 J/m² lower than the search's own. So the work of separation, the substrate's bare levels and the dipole are that slab's. The bare film is the search's own, and may not be its lowest. The field that carries the joined cell's band edges to the interface is still fitted with the search's own slab. Band edges are those of the unstrained bulk crystals in HSE06, plus any spin–orbit shift, lined up by the atoms' potentials in each slab's middle, and followed to the interface along any field there. The spin–orbit shifts of Sr₂Si are from r²SCAN in VASP.", "check_against_measurements": {"summary": "The valence offsets were compared with published measurements on 103 pairs, whatever face was measured, and the conduction offsets on 40, many of them derived from measured gaps. They were 0.91 and 0.93 eV off (root mean square). Half of the valence offsets were within 0.38 eV, but 19 missed by over 1 eV, and the worst by 3.9 eV. Sorted afterwards, those with a face that is said to be made neutral by a partly filled plane, or with a warning of a field, did no better than predicting no change, and those with a gap of over 6 eV were about 1.2 eV off. The work and the dipole are unchecked. About a fifth of the library was added after this comparison: most of its magnets, ordered alloys and semimetals, every crystal of over 24 atoms, and those with Pr, Nd or a noble gas.", "properties": {"valence offset": {"bar": "missed, with a mean error in a change of 0.92 eV, against a bar of 0.35 and 1.76 for predicting no change", "least_change_taken_as_resolved": "0.95 eV"}, "conduction offset": {"bar": "missed, with a mean error in a change of 0.70 eV, against a bar of 0.35 and 1.42 for predicting no change", "least_change_taken_as_resolved": "0.95 eV"}}}, "known_limit": "Our DFT code often warns that a k-mesh, which is shifted off Γ, lacks the crystal's symmetry. For 107 bulk crystals with that warning, the HSE06 gaps were within 0.1 eV of VASP's. Its effect on the slabs is untested.", "warnings": ["Nothing tests how far the two crystals would react in time, or whether this interface could be grown. Other faces, endings or oxygen contents can give very different values."], "caution": "Some of these results are doubtful; see the notes after them.", "substrate": {"formula": "SiO2", "space_group": "I-42d", "lattice_lengths_A": [4.886, 4.886, 7.298], "face": "(001)", "cells_in_the_ending": 1, "outer_planes_before_relaxing": "O, Si at 0.9 Å, O₂ at 1.8 Å, Si at 2.7 Å (the cut goes through a plane of O₂, and leaves it partly filled, with O)", "on_the_relaxed_bare_face": "each element's outermost atom lies at a depth of 0.0 Å for O and 1.1 Å for Si", "hse06_gap_eV": 7.83, "r2scan_rvv10_gap_without_spin_orbit_coupling_eV": 6.53, "spin_orbit_coupling_included": false, "bare_ionisation_energy_eV": 9.82, "bare_electron_affinity_eV": 1.99}, "film": {"formula": "Sr2Si", "space_group": "Pnma", "lattice_lengths_A": [8.091, 5.12, 9.56], "face": "(100)", "cells_in_the_ending": 1, "outer_planes_before_relaxing": "Sr, Sr at 1.1 Å, Si₂ at 1.9 Å, Sr at 2.7 Å", "on_the_relaxed_bare_face": "each element's outermost atom lies at a depth of 0.0 Å for Sr and 1.3 Å for Si", "note": "The lattice lengths are the unstrained crystal's, and the bare levels the strained film's.", "hse06_gap_eV": 0.79, "r2scan_rvv10_gap_without_spin_orbit_coupling_eV": 0.59, "spin_orbit_coupling_included": true, "bare_ionisation_energy_eV": 2.31, "bare_electron_affinity_eV": 1.52}, "fit": "1 cell of Sr₂Si(100) on 2 of SiO₂(001), with [010] along [100], in 47.7 Å² and 96 atoms; the film is strained by +2.2% and −4.6% in the plane and +0.7% along its normal", "values": {"valence_offset_eV": 6.71, "conduction_offset_eV": -0.32, "work_of_separation_J_per_m2": 1.78, "shortest_distance_across_A": 2.25, "interface_dipole_eV": -0.79, "alignment": "straddling (type I), with the lower conduction edge in Sr₂Si and the higher valence edge in Sr₂Si"}, "standard_errors": {}, "definitions": {"valence_offset_eV": "The film's valence edge less the substrate's.", "conduction_offset_eV": "The film's conduction edge less the substrate's.", "work_of_separation_J_per_m2": "The energy to part the interface into two relaxed slabs, with the film still strained.", "shortest_distance_across_A": "The shortest distance between an atom of the substrate and one of the film.", "interface_dipole_eV": "How far joining raises the film's levels against the substrate's, from where a common vacuum level puts them."}, "search": ["the learned potential PET-MAD, with D3's dispersion, relaxed 32 placings, and has a work of separation of 3.16 J/m² for this one, against its own bare slabs", "SiO₂ ends, before relaxing and in one cell of its face, in O, Si at 0.9 Å, O₂ at 1.8 Å, Si at 2.7 Å (the cut goes through a plane of O₂, and leaves it partly filled, with O)", "Sr₂Si ends, before relaxing and in one cell of its face, in Sr, Sr at 1.1 Å, Si₂ at 1.9 Å, Sr at 2.7 Å"], "other_endings": [], "bonding": "shortest distance across 2.25 Å (Si–Si, the film's atom first); contacts within 1.17 times their covalent radii and 0.7 Å of both atoms' shortest: Si–Si 4.2 per nm² at 2.25–2.39 Å, Sr–O 27.2 per nm² at 2.50–2.98 Å, Sr–Si 4.2 per nm² at 3.12–3.15 Å", "structure": {"cell_A": [[4.886, 0.0, 0.0], [0.0, 9.771, 0.0], [0.0, 0.0, 56.0]], "symbols": "O Si O O Si O O Si O O Si O O Si O O Si O O Si O O Si O O Si O O Si O O Si O O Si O O Si O O Si O O Si O O Si O O Si O O Si O O Si O O Si O Sr Sr Si Si Sr Sr Sr Sr Si Si Sr Sr Sr Sr Si Si Sr Sr Sr Sr Si Si Sr Sr Sr Sr Si Si Sr Sr Sr Sr Si Si Sr Sr", "substrate_atoms": 60, "positions_from_the_learned_potential_A": [[2.18, 3.16, 7.55], [2.69, 4.27, 8.44], [4.2, 4.53, 8.86], [1.79, 0.42, 9.3], [0.33, 0.2, 9.98], [4.63, 1.56, 10.6], [0.55, 4.0, 11.16], [0.06, 2.61, 11.79], [1.2, 1.95, 12.72], [3.63, 2.93, 12.66], [2.44, 2.44, 13.62], [1.92, 3.66, 14.53], [2.97, 1.22, 14.53], [2.44, 4.89, 15.45], [3.66, 4.36, 16.36], [1.22, 0.53, 16.36], [0.0, 0.0, 17.27], [4.36, 1.22, 18.18], [0.53, 3.66, 18.18], [0.0, 2.44, 19.1], [1.22, 1.86, 19.98], [3.66, 3.03, 19.98], [2.42, 2.49, 20.84], [1.75, 3.68, 21.7], [3.04, 1.36, 21.81], [2.19, 4.77, 22.79], [3.43, 4.2, 23.67], [1.27, 0.68, 23.65], [0.33, 9.62, 24.8], [0.4, 3.15, 25.26], [2.18, 8.05, 7.55], [2.69, 9.16, 8.44], [4.2, 9.41, 8.86], [1.79, 5.3, 9.3], [0.33, 5.08, 9.98], [4.63, 6.45, 10.6], [0.55, 8.88, 11.16], [0.06, 7.49, 11.79], [1.2, 6.84, 12.72], [3.63, 7.82, 12.66], [2.44, 7.33, 13.62], [1.92, 8.55, 14.53], [2.97, 6.11, 14.53], [2.44, 9.77, 15.45], [3.66, 9.24, 16.36], [1.22, 5.41, 16.36], [0.0, 4.89, 17.27], [4.36, 6.11, 18.18], [0.53, 8.55, 18.18], [0.0, 7.33, 19.1], [1.18, 6.9, 20.13], [3.67, 7.77, 20.07], [2.45, 7.34, 21.0], [2.22, 8.58, 22.04], [2.78, 6.12, 22.05], [2.55, 0.2, 22.79], [3.68, 9.74, 23.95], [0.96, 5.27, 23.73], [4.71, 4.56, 24.8], [0.64, 8.02, 24.67], [0.67, 4.72, 48.45], [0.66, 0.79, 47.99], [3.11, 2.9, 47.17], [0.68, 7.74, 46.74], [3.12, 6.05, 46.06], [3.12, 0.02, 45.11], [0.68, 3.43, 44.73], [0.68, 7.34, 43.56], [3.12, 5.54, 42.84], [0.67, 0.66, 42.79], [3.12, 2.44, 42.02], [3.12, 8.3, 40.94], [0.67, 4.87, 40.62], [0.67, 0.97, 39.54], [3.12, 2.75, 38.77], [0.67, 7.63, 38.72], [3.12, 5.85, 37.94], [3.11, 9.76, 36.86], [0.67, 3.42, 36.55], [0.68, 7.32, 35.47], [3.12, 5.54, 34.7], [0.67, 0.66, 34.64], [3.12, 2.44, 33.87], [3.12, 8.3, 32.79], [0.67, 4.87, 32.48], [0.67, 0.97, 31.4], [3.12, 2.75, 30.63], [0.67, 7.63, 30.57], [3.16, 5.78, 29.82], [3.0, 9.66, 28.86], [0.59, 3.35, 28.08], [0.78, 7.25, 27.12], [3.4, 5.34, 26.7], [0.44, 0.5, 26.97], [2.74, 2.2, 25.35], [3.03, 7.31, 24.34]], "relaxed_positions_A": [[2.18, 3.16, 7.55], [2.69, 4.27, 8.44], [4.2, 4.53, 8.86], [1.79, 0.42, 9.3], [0.33, 0.2, 9.98], [4.63, 1.56, 10.6], [0.55, 4.0, 11.16], [0.06, 2.61, 11.79], [1.2, 1.95, 12.72], [3.63, 2.93, 12.66], [2.44, 2.44, 13.62], [1.92, 3.66, 14.53], [2.97, 1.22, 14.53], [2.44, 4.89, 15.45], [3.66, 4.36, 16.36], [1.22, 0.53, 16.36], [0.0, 0.0, 17.27], [4.36, 1.22, 18.18], [0.53, 3.66, 18.18], [0.0, 2.44, 19.1], [1.23, 1.87, 19.96], [3.65, 3.03, 19.95], [2.42, 2.5, 20.85], [1.75, 3.7, 21.67], [3.04, 1.34, 21.78], [2.2, 4.77, 22.8], [3.45, 4.18, 23.63], [1.25, 0.69, 23.61], [0.33, 9.62, 24.78], [0.46, 3.13, 25.16], [2.18, 8.05, 7.55], [2.69, 9.16, 8.44], [4.2, 9.41, 8.86], [1.79, 5.3, 9.3], [0.33, 5.08, 9.98], [4.63, 6.45, 10.6], [0.55, 8.88, 11.16], [0.06, 7.49, 11.79], [1.2, 6.84, 12.72], [3.63, 7.82, 12.66], [2.44, 7.33, 13.62], [1.92, 8.55, 14.53], [2.97, 6.11, 14.53], [2.44, 9.77, 15.45], [3.66, 9.24, 16.36], [1.22, 5.41, 16.36], [0.0, 4.89, 17.27], [4.36, 6.11, 18.18], [0.53, 8.55, 18.18], [0.0, 7.33, 19.1], [1.2, 6.89, 20.09], [3.66, 7.78, 20.04], [2.45, 7.34, 21.0], [2.2, 8.6, 21.99], [2.79, 6.12, 22.02], [2.54, 0.2, 22.79], [3.69, 9.72, 23.91], [0.96, 5.29, 23.71], [4.72, 4.54, 24.8], [0.64, 8.02, 24.61], [0.71, 4.71, 48.44], [0.7, 0.78, 47.99], [3.15, 2.88, 47.16], [0.71, 7.72, 46.73], [3.16, 6.04, 46.05], [3.15, 0.01, 45.1], [0.71, 3.41, 44.73], [0.71, 7.33, 43.55], [3.15, 5.52, 42.84], [0.71, 0.64, 42.78], [3.15, 2.42, 42.01], [3.15, 8.29, 40.93], [0.71, 4.85, 40.62], [0.71, 0.95, 39.54], [3.15, 2.73, 38.76], [0.71, 7.62, 38.71], [3.15, 5.84, 37.94], [3.15, 9.74, 36.86], [0.71, 3.4, 36.54], [0.71, 7.31, 35.46], [3.15, 5.52, 34.69], [0.71, 0.64, 34.64], [3.15, 2.42, 33.86], [3.15, 8.29, 32.79], [0.71, 4.85, 32.47], [0.71, 0.95, 31.39], [3.15, 2.73, 30.62], [0.71, 7.62, 30.57], [3.19, 5.76, 29.81], [3.02, 9.66, 28.88], [0.59, 3.32, 28.14], [0.81, 7.23, 27.17], [3.42, 5.3, 26.66], [0.42, 0.48, 26.94], [2.76, 2.18, 25.4], [3.03, 7.31, 24.4]], "largest_force_eV_per_A": 0.065}, "notes_on_the_results": {"warnings": ["SiO₂'s bare levels, and so the dipole, are those of its partly filled plane, and may be far from a real surface's. So may the line-up, where the crystals hardly bond.", "Alone, the slab of SiO₂ has rearranged, moving an atom of O by 2.5 Å. Its bare levels are that slab's, and the work is measured against it.", "The method joins the film to the table's slab again only where under 0.5 J/m² of work is left, so this joined cell is the search's own, and may not be the lowest. A lower one would have a higher work, and could have another line-up and dipole.", "The comparison with measurements had each search's own bare slabs and joined cell, so it doesn't test a work that is found this way."]}, "run_times": ["structure search with the learned potential PET-MAD and D3 (96 atoms): 241 s on 16 vCPUs (Intel Xeon).", "r²SCAN+rVV10 potentials and edges of a bulk crystal in our DFT code, 2 runs (6 to 12 atoms): 6 s each on 16 vCPUs (AMD EPYC).", "HSE06 band edges of a bulk crystal in our DFT code, 2 runs (6 to 12 atoms): 8 to 10 s each on 16 vCPUs (AMD EPYC).", "r²SCAN+rVV10 relaxation of a slab in our DFT code, 3 runs (36 to 96 atoms): 26 to 175 s each on 16 vCPUs (AMD EPYC, Intel Xeon).", "r²SCAN+rVV10 single point of a slab in our DFT code, 3 runs (36 to 96 atoms): 25 to 73 s each on 16 vCPUs (Intel Xeon).", "r²SCAN+rVV10 single point of the table's slab in our DFT code (60 atoms): 19 s on 16 vCPUs (AMD EPYC).", "HSE06 band edges of SiO₂, at listed points and over the zone, in our DFT code (6 atoms): 9 s on 16 vCPUs (AMD EPYC).", "HSE06 band edges of Sr₂Si, at listed points and over the zone, in our DFT code (12 atoms): 13 s on 16 vCPUs (Intel Xeon)."]}